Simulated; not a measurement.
{"series": "Core-level shifts of N in zircon, ZrSiO₄", "what_changes": "its site, its partner and the charge", "about": "These values are gathered from the members' own records, and the series may have further members that aren't given here. A pair of members is compared in the methods that have both. The methods disagree on it if two put it in opposite orders, each by more than any stated margin, and it's otherwise too close to tell if one is within that margin. Signs are counted likewise. A percentage is null where the mean size is within the margin. Agreement between methods doesn't show that they're right.", "quantities": [{"quantity": "its N 1s shift, against the line of N_O(-1) in the same crystal, in eV", "methods_and_checks": ["Each is a ΔSCF shift in VASP, with a whole core hole, on r²SCAN's structure in a cell of 180 sites, and is positive for a higher binding energy. A small v is a vacancy. This method missed its lab check: r²SCAN's shifts of hosts' atoms were a mean 56% off those measured for the same bonds at surfaces, at interfaces and in films, mostly too large at charged defects and too small at neutral ones, and its shifts of guests were 89% off. That of Si–H in silicon had the wrong sign, and no metal's line was checked."], "members": [{"member": "F_O–N_O(0)", "note": "The N has 1 Si at 1.62 Å and 2 Zr at 2.08 to 2.14 Å.", "r²SCAN": 0.67, "HSE06": 0.7, "PBEsol": 0.64}, {"member": "N_O–N_O(0), its first N", "note": "The N has 1 N at 1.52 Å, 1 Si at 1.70 Å and 1 Zr at 2.07 Å.", "r²SCAN": 2.44, "HSE06": 2.47, "PBEsol": 2.36}, {"member": "N_O–N_O(0), its second N", "note": "The N has 1 N at 1.52 Å, 1 Si at 1.74 Å and 2 Zr at 2.24 to 2.27 Å.", "r²SCAN": 2.79, "HSE06": 2.85, "PBEsol": 2.72}, {"member": "N_O–P_Si(-2)", "note": "The N has 1 P at 1.57 Å and 2 Zr at 2.12 to 2.16 Å.", "r²SCAN": 0.23, "HSE06": 0.21, "PBEsol": 0.2}, {"member": "N_O–P_Si(0)", "note": "The N has 1 P at 1.56 Å and 2 Zr at 2.12 to 2.23 Å.", "r²SCAN": 1.18, "HSE06": 1.2, "PBEsol": 1.12}, {"member": "N_O–v_O(+3)", "note": "The N has 1 O at 1.56 Å, 1 Si at 1.81 Å and 2 Zr at 2.25 to 2.38 Å.", "r²SCAN": 5.09, "HSE06": 5.3, "PBEsol": 4.86}, {"member": "N_O–v_O(-1)", "note": "The N has 1 Si at 1.67 Å and 2 Zr at 2.04 to 2.12 Å.", "r²SCAN": 0.22, "HSE06": 0.24, "PBEsol": 0.2}], "agreement": {"margin": 0.1, "all methods": {"on_each_member's_sign": {"agree": 7, "disagree": 0}, "on_each_pair's_order": {"agree": 20, "disagree": 0, "too_close_to_tell": 1}}, "HSE06 against r²SCAN": {"on_each_member's_sign": {"agree": 7, "disagree": 0}, "on_each_pair's_order": {"agree": 20, "disagree": 0, "too_close_to_tell": 1}, "mean_difference": 0.05, "mean_absolute_difference_as_percent_of_the_mean_size": 3.1, "mean_absolute_difference_in_changes_between_members_as_percent_of_their_mean_size": 3.6}, "PBEsol against r²SCAN": {"on_each_member's_sign": {"agree": 7, "disagree": 0}, "on_each_pair's_order": {"agree": 20, "disagree": 0, "too_close_to_tell": 1}, "mean_difference": -0.0743, "mean_absolute_difference_as_percent_of_the_mean_size": 4.1, "mean_absolute_difference_in_changes_between_members_as_percent_of_their_mean_size": 3.6}}}]}